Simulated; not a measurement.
{"material": "amorphous Ge₂₂Si₁₅Se₆₃", "family": "chalcogenide glasses", "design": {"Ge": 22, "As": 0, "Sb": 0, "Si": 15, "Ga": 0, "chalcogens": {"Se": 100}}, "nominal_atomic_percent": {"Ge": 22, "Si": 15, "Se": 63.0}, "method": "One small cell of this glass, which a learned potential quenched from the melt. r²SCAN-D3 in the DFT code relaxed the atoms without spin, in a cell whose volume the potential had set, and HSE06 was run on the result. A gap lies between a cell's highest filled and lowest empty levels at Γ. The gap without tail states leaves about four orbitals per hundred atoms out of each band. The formation energy is from the elements' crystals, with no correction. The quench is many orders of magnitude faster than any real melt's, and the glass has no hydrogen or pores, so a deposited film may be denser or lighter. This composition may crystallise or unmix when it is really melted. In tests r²SCAN-D3 lowered the potential's resting cells by 20 to 75 meV/atom, so the potential's structures are approximate.", "check_against_measurements": "None of these values has been checked against measurements.", "atoms_in_the_cell": {"Ge": 18, "Se": 51, "Si": 12}, "shows_crystalline_order": false, "formation_energy_ev_per_atom": -0.286, "r2scan_gap_ev": 1.249, "r2scan_gap_without_tail_states_ev": 1.863, "hse06_gap_ev": 1.758, "hse06_gap_without_tail_states_ev": 2.425, "relaxation": {"converged": true, "steps": 11, "energy_change_ev": -1.536, "largest_force_left_ev_per_angstrom": 0.038}, "structure_from_the_learned_potential": {"cubic_cell_side_angstrom": 13.606, "positions_angstrom": {"Ge": [[1.867, 8.483, 5.142], [2.854, 5.889, 3.285], [4.776, 10.698, 4.609], [1.012, 7.695, 9.198], [8.049, 12.044, 4.616], [6.084, 9.714, 2.664], [0.137, 11.642, 8.334], [11.557, 7.887, 13.241], [5.513, 3.252, 4.037], [5.641, 6.416, 5.368], [8.936, 9.135, 11.102], [5.394, 0.127, 3.248], [3.477, 7.097, 11.167], [2.452, 2.023, 1.999], [2.024, 1.111, 8.843], [2.208, 4.749, 9.363], [5.53, 8.646, 11.521], [11.03, 11.757, 5.538]], "Se": [[4.866, 10.161, 9.675], [11.273, 8.555, 10.98], [2.039, 12.802, 7.395], [7.384, 7.461, 10.502], [3.53, 1.972, 4.328], [12.063, 5.578, 13.349], [2.782, 11.835, 3.812], [0.584, 0.596, 2.869], [9.314, 0.872, 10.972], [11.424, 12.199, 1.158], [3.029, 3.038, 7.897], [2.225, 5.776, 5.653], [12.866, 10.789, 4.297], [9.525, 2.92, 0.53], [7.378, 11.841, 2.339], [4.217, 0.281, 0.929], [2.748, 8.148, 2.805], [4.547, 10.239, 0.822], [6.471, 12.385, 12.269], [6.33, 2.53, 12.041], [11.68, 12.628, 7.655], [13.57, 11.683, 10.748], [13.389, 1.626, 9.448], [3.308, 6.882, 8.642], [10.037, 8.992, 2.854], [6.027, 12.462, 5.836], [9.303, 4.65, 11.06], [2.758, 0.534, 11.039], [5.166, 5.319, 2.861], [8.632, 10.902, 9.528], [0.956, 4.695, 2.451], [8.37, 6.311, 0.822], [9.162, 10.286, 5.762], [8.433, 9.942, 13.311], [7.047, 1.9, 2.931], [12.207, 6.513, 4.796], [13.57, 5.546, 9.105], [1.414, 8.362, 11.429], [4.006, 9.151, 6.237], [13.007, 3.171, 5.665], [1.456, 11.648, 0.194], [13.114, 1.171, 13.016], [2.997, 4.741, 11.584], [13.23, 8.905, 0.988], [9.899, 4.906, 7.328], [7.93, 7.054, 4.888], [9.618, 3.828, 4.017], [0.05, 9.279, 7.69], [6.195, 0.018, 9.043], [9.84, 13.597, 4.586], [6.386, 3.949, 6.221]], "Si": [[0.478, 0.274, 11.155], [11.209, 4.567, 5.485], [9.522, 8.264, 0.764], [3.239, 11.918, 1.584], [7.051, 0.615, 11.066], [9.866, 4.994, 13.253], [8.4, 4.947, 5.589], [11.89, 10.254, 2.285], [6.531, 11.616, 10.114], [13.53, 13.154, 0.979], [8.61, 2.729, 12.062], [0.279, 4.998, 4.633]]}}, "structure_relaxed_by_dft": {"cubic_cell_side_angstrom": 13.606, "positions_angstrom": {"Ge": [[2.033, 9.057, 4.296], [2.621, 5.949, 3.371], [5.059, 10.528, 4.296], [1.15, 7.927, 9.257], [8.117, 12.046, 4.665], [6.366, 9.749, 2.242], [0.211, 11.766, 8.425], [11.535, 7.736, 13.328], [5.322, 3.153, 4.258], [5.146, 6.47, 5.751], [8.991, 8.895, 10.978], [5.444, 0.064, 3.175], [3.654, 7.095, 11.191], [2.388, 2.016, 2.152], [1.948, 1.25, 8.913], [2.213, 4.883, 9.328], [5.8, 8.503, 11.801], [11.082, 11.826, 5.456]], "Se": [[4.933, 10.02, 9.933], [11.329, 8.257, 10.992], [2.14, 12.903, 7.548], [7.45, 7.197, 10.481], [3.364, 1.894, 4.551], [12.113, 5.488, 0.157], [2.896, 11.586, 3.758], [0.513, 0.541, 2.978], [9.594, 0.757, 10.788], [11.38, 12.19, 1.059], [2.891, 3.148, 7.839], [1.927, 6.077, 5.665], [12.774, 10.716, 4.184], [9.568, 2.722, 0.44], [7.539, 12.016, 2.333], [4.084, 0.33, 0.973], [2.973, 7.961, 2.249], [4.569, 10.283, 0.626], [6.579, 12.463, 12.183], [6.659, 2.565, 11.563], [11.906, 12.805, 7.431], [13.348, 11.85, 10.755], [13.322, 1.779, 9.537], [3.381, 6.948, 8.668], [9.845, 9.015, 2.739], [6.055, 12.081, 5.858], [9.823, 4.57, 11.078], [2.715, 0.66, 11.078], [4.928, 5.293, 3.19], [8.762, 10.763, 9.536], [0.796, 4.621, 2.673], [8.372, 6.14, 0.764], [9.292, 10.313, 5.768], [8.51, 9.842, 13.134], [6.854, 2.074, 2.889], [11.96, 6.668, 4.943], [0.03, 5.82, 9.01], [1.642, 8.531, 11.446], [4.116, 8.937, 5.819], [12.715, 3.327, 5.77], [1.349, 11.593, 0.251], [13.159, 1.236, 13.129], [2.987, 4.756, 11.538], [13.168, 8.825, 1.058], [9.659, 4.954, 7.495], [7.447, 7.108, 5.481], [9.346, 4.096, 4.118], [0.218, 9.458, 7.688], [6.483, 13.387, 8.847], [9.805, 0.106, 4.734], [6.3, 3.643, 6.429]], "Si": [[0.438, 0.394, 11.222], [10.922, 4.745, 5.619], [9.434, 8.141, 0.687], [3.235, 11.893, 1.452], [7.309, 0.522, 10.839], [9.994, 4.835, 13.342], [8.093, 4.954, 5.822], [11.735, 10.213, 2.185], [6.636, 11.454, 10.113], [13.487, 13.156, 1.061], [8.937, 2.64, 11.842], [0.027, 5.154, 4.775]]}}, "run_times": ["a learned potential's quench at 0.5 K/ps in LAMMPS, 4 melts to a run, 4 runs (400 atoms): 4,178 to 6,254 s each on 4 vCPUs (AMD EPYC, Intel Xeon).", "a learned potential's quench of 6 small cells in LAMMPS (81 atoms): 227 s on 4 vCPUs (AMD EPYC).", "r²SCAN-D3 relaxation, 6 runs (79 to 81 atoms): 141 to 461 s each on 16 vCPUs (AMD EPYC, Intel Xeon).", "r²SCAN-D3 single point, 6 runs (79 to 81 atoms): 10 to 40 s each on 16 vCPUs (AMD EPYC).", "HSE06 single point, 6 runs (79 to 81 atoms): 32 to 104 s each on 16 vCPUs (AMD EPYC, Intel Xeon)."]}